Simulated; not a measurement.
{"property": "local vibrational modes of a defect", "host": "α-quartz SiO₂", "formula": "SiO2", "defect": "P on a site of O", "symbol": "P_O", "charge": "0", "space_group_of_the_host": "P3_221", "series": ["Local modes of an atom on a site of O in α-quartz SiO₂", "Local modes of P_O in α-quartz SiO₂, by charge", "Local modes of P_O(0) across hosts"], "method": "Every value is calculated by DFT, and not measured, in the plane-wave PAW program VASP 6.6.1, and is in the meta-GGA r²SCAN unless it's under another method's name. The cell has 72 sites, on the lattice of r²SCAN in our DFT code, with one mean-value k-point, a cutoff of 500 eV and the PAW files O_GW_new, P_GW and Si. Each run began with a rough one in PBEsol. The form and spin that it starts from were the lowest at this charge in HSE06, in a search of many sites, shapes and spins in our DFT code, in which this charge is stable for some Fermi levels. That leaves out states whose carrier spreads into the host's bands. Such a search misses a lower form in about 4% of cases. r²SCAN relaxed that start, and moved the light atom (P#1) by ±0.02 Å along three axes. The other force constants began as the perfect supercell's in r²SCAN, with guessed springs for new bonds. Those that a local mode needs were then calculated, by further moves along it, until at least 95% of it lay along calculated moves. That analysis is by our own code. To compare methods, the screened hybrid HSE06 and the GGAs PBEsol and RPBE were each set to relax the defect in that cell, and to move one light atom there along its stiffest axis. All keep that one lattice. Each method's own would change its values. There is no dispersion term, spin–orbit coupling, temperature or zero-point expansion of the lattice.", "lab_check": "For modes of heavier atoms, r²SCAN passed a check against 45 measured lines in semiconductors, with none in an oxide. It found no mode for one. Its harmonic values of the rest were 2.0% off on average and 9% at worst, and its changes between defects in one host were 8% off, with the right sign in 269 of the 270 that were over 3%. HSE06 was about 2% off, and PBEsol and RPBE 3 to 4% too low. Over both H and heavier atoms, 45 isotope shifts were 4.6% off. Most of the measured lines were read in abstracts, reviews and tables, and no mode in a gap of the host's bands was among them.", "known_error": "In 95 defects in oxides, nitrides and other crystals with wide gaps, a cell of about twice this size changed local modes by 0.5% on average and 2.6% at most, but for one that relaxed otherwise. A 2×2×2 k-mesh changed those of about 120 defects by 0.2% on average and 3% at most. Harder PAW files at 950 eV changed 115 defects' modes by 0.5% on average and 7% at most. Moving every atom changed three defects' by at most 0.2%. A mode near a band's edge can count as local in one cell and not in another, and one can be missed if it's weakly localised, above all in a gap, or if it lies mostly on a displaced neighbour. Under 1,000 cm⁻¹ HSE06's values, which come from its forces, are now and then rough. ", "definitions": "A local mode here lies outside the perfect crystal's phonon bands (over 1% above their top, or in a gap and 2.5% clear of them), and has at least 30% of its kinetic energy on the light atoms and their neighbours. The defect's other atoms may have modes of their own, which are given apart, and only where they were calculated and lie over 2% above the bands. The point group is that of the atoms within about 3 Å of the defect, to 0.05 Å. Modes that it makes degenerate are given as one, at their mean, since the cell's shape and its k-points can split them, and can lower the point group too. Wavenumbers are harmonic unless they're called anharmonic, and are for each element's commonest isotope. Whether a mode shows in infrared absorption or Raman scattering isn't calculated. A light atom's force constants and own wavenumbers are with every other atom held, along its three principal axes, and aren't lines of a spectrum. Its quartiles are those of the wavenumbers among which its kinetic energy along that axis is shared once all atoms move. Inside the host's bands these are rough, since they rest mostly on the perfect crystal's force constants, and are no sharp lines. A small v is a vacancy.", "structure_in_r²SCAN": {"shape": "One P lies 0.72 Å from a 2-fold site of O, with 2 Si at 2.16 to 2.17 Å.", "point_group": "C1", "atoms_Å": {"P#1": "0.000 0.000 0.000", "Si#2": "-1.852 0.975 0.520", "Si#3": "1.012 1.221 -1.476"}, "largest_force_left_eV/Å": 0.007}, "electrons_in_r²SCAN": {"net_spin_μB": 1, "moments_in_the_atoms'_spheres_μB": {"P#1": 0.43}, "least_gap_within_one_spin_at_the_k_point_eV": 2.16, "energies_of_other_net_spins_above_it_unrelaxed_eV": {"3 μB": 5.47}}, "top_of_the_host's_phonon_bands_in_r²SCAN": "1226 cm⁻¹, from the force constants of a perfect cell of 144 sites. Those lack the long-range field of the longest longitudinal optical waves, which may lie higher, or in a gap. Without that field a gap among the optical bands can also close, and a mode in it then isn't listed.", "local_modes": "In r²SCAN none was found about P#1, whose motion is shared among the host's own modes, or only weakly localised.", "light_atoms_in_r²SCAN": [{"atom": "P#1", "neighbours_Å": {"Si#2": 2.157, "Si#3": 2.166}, "angle_between_them_°": 108, "principal_axes": [{"axis": "-0.85 -0.02 0.52", "force_constant_eV/Å²": 22.8, "own_wavenumber_cm⁻¹": 448, "quartiles_cm⁻¹": [240, 480, 540]}, {"axis": "0.28 -0.85 0.44", "force_constant_eV/Å²": 15.4, "own_wavenumber_cm⁻¹": 368, "quartiles_cm⁻¹": [230, 360, 400]}, {"axis": "0.44 0.52 0.73", "force_constant_eV/Å²": 3.31, "own_wavenumber_cm⁻¹": 170, "quartiles_cm⁻¹": [100, 150, 190]}]}], "own_wavenumber_of_P#1_along_its_stiffest_axis": {"by_method_cm⁻¹": {"r²SCAN": 448, "HSE06": 449, "PBEsol": 428, "RPBE": 439}, "methods'_range_as_%_of_their_mean": 4.7}, "bonds_by_method_Å": {"mean from P#1 to Si#2 and Si#3": {"r²SCAN": 2.162, "HSE06": 2.161, "PBEsol": 2.169, "RPBE": 2.166}}, "host_crystal": {"primitive_cell_Å": ["4.9192 0.0000 0.0000", "-2.4596 4.2602 0.0000", "0.0000 0.0000 5.4160"], "supercell_matrices": {"72 sites": [[-1, -2, -1], [1, 2, -1], [2, 0, -1]]}}, "run_times": ["r²SCAN relaxation, force constants and local modes, in VASP, in the small cell (72 atoms): 2,382 s on 16 vCPUs (AMD EPYC).", "HSE06 relaxation and displacements, in VASP, in the small cell (72 atoms): 3,322 s on 32 vCPUs (AMD EPYC).", "PBEsol relaxation and displacements, in VASP, in the small cell (72 atoms): 572 s on 16 vCPUs (AMD EPYC).", "RPBE relaxation and displacements, in VASP, in the small cell (72 atoms): 766 s on 16 vCPUs (AMD EPYC).", "r²SCAN single point at another spin, in VASP, in the small cell (72 atoms): 100 s on 16 vCPUs (Intel Xeon)."]}